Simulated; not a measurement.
{"film": "amorphous In–Ga oxide (In:Ga = 1:5)", "defect": "an oxygen vacancy", "series": "Oxygen vacancies in amorphous In–Ga oxide (In:Ga = 1:5), from site to site", "method": "Plane-wave PAW DFT in our DFT code, at the one k-point (¼, ¼, ¼) and at the film's own fixed lattice. r²SCAN found the structures, with the middle of a smooth cutoff at 330 eV in the searches and then at 540 eV. HSE06, DD-PBE0 and HISS are single points at those structures, at 510 eV. DD-PBE0 has 1/ε∞ = 0.298 of exact exchange, by the film's calculated ε∞, and HISS is a double range-separated hybrid. An even number of electrons was relaxed without spin, and then tested for a lower magnetic state in r²SCAN, but in the hybrids only at saddles with a narrow gap. \"HSE06, relaxed\" is no single point, but has each structure converged again in HSE06. At each charge DFT relaxed starting structures about the site, and for a full shell that stayed there a learned potential proposed more. The lowest form at the site was taken, which needn't be the lowest in the cell. Where hops were searched, it then settled, step by step, into any lower minimum that it reaches with its electrons kept, either over less than 0.2 eV or, if that minimum is no hop away, by a way no higher than its lowest hop. Values are for the settled form unless they say otherwise. A vacancy lies at that O site of the perfect film which is left over when all O are matched to those by the least movement, so it can move while trapped electrons stay on some of the same metals. An ionised one often settles at another site, and its main level then includes that move. Annealing, which wasn't done, would let an ionised one find lower sites and the glass close up further about it, and so raise its levels. A hop moves an O or H by over 1.5 Å to another site, or changes what an H is bonded to. It keeps any trapped electrons at every minimum and saddle on its way, and in r²SCAN has a barrier back of at least 0.15 eV. Its barrier is r²SCAN's highest saddle over the start, with no zero-point energy or correction for images. Where it has several, those within 0.1 eV of that one were tested too, and some lower ones, as where its prefactor is large. Its rate adds the waiting time over any of them that lengthens the wait by a quarter or more in some method. An untested one may still be the slowest. A rate is along that one way, and counts no time in any minimum but the start. A hop's end may fall further. A single hop may be undone, so these aren't the activation energies of diffusion. Climbing-image nudged elastic bands (NEBs) ran towards the likeliest neighbouring minima. A saddle was sought at each hump, and any that converged was relaxed down both sides, until saddles, or NEBs with no hump, joined the two ends, or a few rounds had run. The lowest hops found are given, with each sort of end in turn. Rates are from harmonic transition-state theory with quantum modes and no thermal expansion, times Skodje and Truhlar's tunnelling factor for a parabolic barrier. A prefactor is one saddle's rate divided by exp(−barrier/kT), so it includes the zero-point energy, which the barrier leaves out. Every method's rate has r²SCAN's prefactor, in which any other mode within 15 cm⁻¹ of zero counts as 15. The modes are the whole cell's, at the lower cutoff. Structures and charges are r²SCAN's. In, Ga and Zn count as bonded to O within 2.65, 2.35 and 2.5 Å, and to H within 2.45, 2.2 and 2.25. A bond to O is broken or made if it passes that by 0.15 Å on both sides. Coordinates are in Å from the O, the vacant site, the H or the middle of two H.", "film's_making": "The film is modelled by 8 cubic, periodic and stoichiometric cells of 180 atoms, with no surface and no hydrogen of their own. A learned potential cooled each from a melt, at 10 K/ps from 1,900 to 700 K, at no pressure. r²SCAN relaxed the cells to zero pressure, though a cube keeps a shear stress of about 1 GPa, and aged them: it put a vacancy (neutral, and +2) or a proton at each O, or a hydride beside each metal atom, relaxed, undid that and relaxed again, and kept any form that was over 0.04 eV lower with no O–O or metal–metal bond. A wider search can still find lower ones. A sputtered or ALD film isn't made so, and its structure may differ.", "known_errors": "At 34 sites r²SCAN's search was repeated with twice the effort and another seed. Of their 50 lowest barriers, 37 stayed within 0.05 eV. The rest moved by a median of 24%, and three several-fold, mostly as the defect began in another form. At the full cutoff and with opposite finite differences, 12 hops' r²SCAN prefactors moved by 0.08 of a decade (root mean square; 20%), but the harmonic approximation itself wasn't tested. Converged again in cells eight times as large, in r²SCAN at the lower cutoff, 61 barriers moved by 0.10 eV (root mean square; 12% of their mean), and most where the defect rearranges the film widely. Nine more had saddles whose filled level lay over r²SCAN's conduction edge or within 0.3 eV of it, and at least four of those ionised. Even with their electrons kept at the defect, the nine fell by 25% on average (17% in HSE06 at those structures), and two by over 75%. At the same structures, 31 r²SCAN barriers differed in VASP by 0.05 eV (root mean square; 6%). Against the RPA at the same structures, 36 barriers of defects with H were on average 12% lower in r²SCAN, and 7 to 8% in HSE06 and DD-PBE0, while HISS's scattered by 12%. For 24 of bare vacancies, the root mean square difference was 5% in HSE06 and DD-PBE0, 10% in r²SCAN and 14% in HISS. ", "lab_check": "We found no measured barrier or rate that is known to be this defect's, so these values are unchecked. Models of films' anneals and transistors' drift that were built on like calculations have missed their tests against measurements.", "cell": {"atoms": "In12 Ga60 O108", "side_Å": 12.98, "film's_density_g/cm³": 5.5}, "site": "cell 8, site 111 (Ga3), an O that was chosen at random, apart from its cell's others", "charges": [{"charge": "+2", "start": {"vacant_O_site_in_the_perfect_film,_which_isn't_the_chosen_one": {"its_metals_(and_how_many_O_each_has)": "Ga at 1.82 Å (4 O), Ga at 1.92 Å (5 O), Ga at 2.02 Å (5 O)", "Bader_charge_e": -1.32, "electron's_potential_energy_over_the_mean_at_O_eV": 0.36}}, "search": "21 relaxations at neighbouring places, 40 NEBs and 45 saddles, after pooling with another search in this cell", "hops": [{"hop": "the vacancy moves", "saddles_on_the_way": 3, "film's_change": {"furthest_move": "O by 2.15 Å", "move_over_0.5_Å": "6 O, 2 Ga and 1 In", "bonds_broken": "4 In–O and 4 Ga–O", "bonds_made": "9 Ga–O"}, "saddle": {"its_unstable_mode_moves_most": "O", "moving_O's_metals": "In at 1.98 Å (4 O), In at 2.14 Å (6 O)", "atoms_within_3.5_Å_of_the_moving_O_xyz": "O 0.00 0.00 0.00; In -0.48 -0.89 1.71; In -1.20 1.46 -0.99; In 1.98 -1.73 -0.39; O 0.86 1.74 -1.85; Ga 2.01 1.75 -0.32; Ga -0.96 -1.63 -2.00; O 0.89 -1.46 -2.21; O 2.79 0.09 -0.02; O 0.50 -2.70 0.83; O -1.55 2.14 1.19; O -1.52 0.06 -2.59; O -3.09 0.62 -0.33; O -2.30 -2.19 -0.76; O 1.11 3.09 0.57; O -2.36 -0.42 2.44; Ga -2.96 1.03 1.44", "imaginary_wavenumber_cm⁻¹": 95}, "end": {"metals_about_the_emptied_site": "In2Ga"}, "end_over_the_start_eV": {"r²SCAN": -0.72, "HSE06": -0.8, "DD-PBE0": -0.81, "HISS": -0.8, "HSE06, relaxed": -0.81}, "barrier_eV": {"r²SCAN": 0.49, "HSE06": 0.36, "DD-PBE0": 0.31, "HISS": 0.24, "HSE06, relaxed": 0.35}, "barrier's_range_across_methods": {"eV": 0.24, "percent_of_their_mean": 69}, "zero-point_change_eV": 0.03, "other_saddles_that_slow_it": [{"over_r²SCAN's_highest_eV": {"r²SCAN": -0.21, "HSE06": -0.08, "DD-PBE0": -0.03, "HISS": 0.06}, "imaginary_wavenumber_cm⁻¹": 56, "zero-point_change_eV": 0.0, "prefactor_THz": {"100 °C": 4.2, "250 °C": 4.4, "400 °C": 4.5}}], "rates": {"100 °C": {"prefactor_THz": 16.0, "log10_of_the_rate_per_second": {"r²SCAN": 6.6, "HSE06": 8.2, "DD-PBE0": 8.5, "HISS": 8.5, "HSE06, relaxed": 8.3}, "range_in_decades": 1.9}, "250 °C": {"prefactor_THz": 22.0, "log10_of_the_rate_per_second": {"r²SCAN": 8.6, "HSE06": 9.6, "DD-PBE0": 9.7, "HISS": 9.7, "HSE06, relaxed": 9.7}, "range_in_decades": 1.1}, "400 °C": {"prefactor_THz": 25.0, "log10_of_the_rate_per_second": {"r²SCAN": 9.7, "HSE06": 10.3, "DD-PBE0": 10.4, "HISS": 10.3, "HSE06, relaxed": 10.4}, "range_in_decades": 0.7}}, "notes": ["Its rates count the other saddle given too, while the barrier and the prefactor beside them are those of r²SCAN's highest alone. A height over it is from single points at both saddles, as the search left them, with spin tested only at a narrow gap. Relaxed HSE06 takes HSE06's."]}, {"hop": "the vacancy moves", "saddles_on_the_way": 4, "at_the_highest": "a rearrangement on the way", "film's_change": {"furthest_move": "O by 1.65 Å", "move_over_0.5_Å": "8 O and 6 Ga", "bonds_broken": "5 Ga–O", "bonds_made": "1 In–O and 10 Ga–O"}, "saddle": {"its_unstable_mode_moves_most": "Ga", "moving_O's_metals": "Ga at 1.82 Å (4 O), Ga at 1.84 Å (5 O)", "atoms_within_3.5_Å_of_the_moving_O_xyz": "O 0.00 0.00 0.00; Ga 1.50 -0.37 0.96; Ga -0.17 1.59 -0.91; Ga 0.73 -0.92 -2.22; Ga -2.06 -0.39 1.70; O -1.91 -1.88 0.58; O 2.01 -1.56 -1.08; O 1.07 0.87 -2.41; O -1.01 -1.10 -2.43; O 1.42 2.47 -0.35; O 1.51 0.90 2.35; O -1.55 1.35 2.19; O 1.35 -2.03 1.76; Ga -0.46 -2.68 1.49; O -1.55 1.86 -2.20; O -1.26 3.10 -0.10; O 3.33 -0.08 0.65; O -0.99 -1.47 2.92; O -3.33 0.79 0.49; Ga 0.02 1.86 2.92", "imaginary_wavenumber_cm⁻¹": 140}, "end": {"metals_about_the_emptied_site": "Ga3"}, "end_over_the_start_eV": {"r²SCAN": 0.29, "HSE06": 0.28, "DD-PBE0": 0.3, "HISS": 0.41, "HSE06, relaxed": 0.27}, "barrier_eV": {"r²SCAN": 0.66, "HSE06": 0.69, "DD-PBE0": 0.71, "HISS": 0.81, "HSE06, relaxed": 0.69}, "barrier's_range_across_methods": {"eV": 0.15, "percent_of_their_mean": 22}, "zero-point_change_eV": -0.01, "rates": {"100 °C": {"prefactor_THz": 3.6, "log10_of_the_rate_per_second": {"r²SCAN": 3.7, "HSE06": 3.2, "DD-PBE0": 3.0, "HISS": 1.6, "HSE06, relaxed": 3.3}, "range_in_decades": 2.1}, "250 °C": {"prefactor_THz": 3.5, "log10_of_the_rate_per_second": {"r²SCAN": 6.2, "HSE06": 5.9, "DD-PBE0": 5.7, "HISS": 4.7, "HSE06, relaxed": 5.9}, "range_in_decades": 1.5}, "400 °C": {"prefactor_THz": 3.4, "log10_of_the_rate_per_second": {"r²SCAN": 7.6, "HSE06": 7.4, "DD-PBE0": 7.2, "HISS": 6.5, "HSE06, relaxed": 7.4}, "range_in_decades": 1.2}}}, {"hop": "the vacancy moves", "saddles_on_the_way": 5, "at_the_highest": "a rearrangement on the way", "film's_change": {"furthest_move": "O by 2.27 Å", "move_over_0.5_Å": "8 O, 3 Ga and 1 In", "bonds_broken": "3 In–O and 7 Ga–O", "bonds_made": "1 In–O and 10 Ga–O"}, "saddle": {"its_unstable_mode_moves_most": "O", "moving_O's_metals": "Ga at 1.80 Å (4 O), Ga at 1.87 Å (4 O)", "atoms_within_3.5_Å_of_the_moving_O_xyz": "O 0.00 0.00 0.00; Ga -1.22 0.22 1.31; Ga 1.65 0.89 0.00; Ga -0.92 1.85 -1.40; O -2.25 0.43 -1.15; Ga -1.48 -1.09 -1.88; O 0.97 2.13 -1.20; O 2.67 -0.60 -0.43; O -0.64 1.66 2.32; O -1.23 -1.27 2.34; O 0.11 -1.57 -2.60; O 1.99 1.81 1.58; In 2.11 -2.51 0.39; O -1.93 -2.57 -0.89; O -3.04 0.58 1.50; O -1.47 3.13 -0.17; O 1.69 -0.37 3.01", "imaginary_wavenumber_cm⁻¹": 132}, "end": {"metals_about_the_emptied_site": "InGa2"}, "end_over_the_start_eV": {"r²SCAN": 0.5, "HSE06": 0.49, "DD-PBE0": 0.51, "HISS": 0.64, "HSE06, relaxed": 0.48}, "barrier_eV": {"r²SCAN": 1.19, "HSE06": 1.17, "DD-PBE0": 1.17, "HISS": 1.22, "HSE06, relaxed": 1.16}, "barrier's_range_across_methods": {"eV": 0.06, "percent_of_their_mean": 5}, "zero-point_change_eV": -0.01, "other_saddles_that_slow_it": [{"over_r²SCAN's_highest_eV": {"r²SCAN": -0.09, "HSE06": -0.11, "DD-PBE0": -0.1, "HISS": -0.07}, "imaginary_wavenumber_cm⁻¹": 68, "zero-point_change_eV": 0.0, "prefactor_THz": {"100 °C": 2.0, "250 °C": 2.1, "400 °C": 2.1}}, {"over_r²SCAN's_highest_eV": {"r²SCAN": -0.13, "HSE06": -0.1, "DD-PBE0": -0.08, "HISS": 0.01}, "imaginary_wavenumber_cm⁻¹": 110, "zero-point_change_eV": -0.03, "prefactor_THz": {"100 °C": 7.0, "250 °C": 6.2, "400 °C": 5.9}}], "rates": {"100 °C": {"prefactor_THz": 96.0, "log10_of_the_rate_per_second": {"r²SCAN": -2.7, "HSE06": -2.4, "DD-PBE0": -2.4, "HISS": -3.9, "HSE06, relaxed": -2.3}, "range_in_decades": 1.7}, "250 °C": {"prefactor_THz": 100.0, "log10_of_the_rate_per_second": {"r²SCAN": 1.6, "HSE06": 1.8, "DD-PBE0": 1.8, "HISS": 0.7, "HSE06, relaxed": 1.9}, "range_in_decades": 1.2}, "400 °C": {"prefactor_THz": 100.0, "log10_of_the_rate_per_second": {"r²SCAN": 4.0, "HSE06": 4.2, "DD-PBE0": 4.1, "HISS": 3.3, "HSE06, relaxed": 4.2}, "range_in_decades": 0.9}}, "notes": ["Its rates count the other saddles given too, while the barrier and the prefactor beside them are those of r²SCAN's highest alone. A height over it is from single points at both saddles, as the search left them, with spin tested only at a narrow gap. Relaxed HSE06 takes HSE06's."]}, {"hop": "the vacancy moves", "saddles_on_the_way": 2, "film's_change": {"furthest_move": "O by 2.14 Å", "move_over_0.5_Å": "7 O and 4 Ga", "bonds_broken": "5 Ga–O", "bonds_made": "1 In–O and 7 Ga–O"}, "saddle": {"its_unstable_mode_moves_most": "Ga", "moving_O's_metals": "Ga at 1.79 Å (4 O), Ga at 1.96 Å (5 O), Ga at 2.12 Å (5 O)", "atoms_within_3.5_Å_of_the_moving_O_xyz": "O 0.00 0.00 0.00; Ga -1.09 1.42 -0.03; Ga -0.77 -1.53 -0.94; Ga 1.29 0.36 -1.64; O 1.08 2.09 -0.53; O 1.03 -1.54 -1.63; Ga 1.84 1.51 1.13; O -1.72 -0.28 -2.04; O -2.13 -1.75 0.43; O 1.41 0.32 2.44; O -2.37 1.26 1.26; Ga -2.58 -0.56 1.81; O -1.69 2.46 -1.35; O 0.43 0.74 -3.31; O -1.28 -1.04 3.01", "imaginary_wavenumber_cm⁻¹": 82}, "end": {"metals_about_the_emptied_site": "Ga3"}, "end_over_the_start_eV": {"r²SCAN": 0.89, "HSE06": 0.88, "DD-PBE0": 0.91, "HISS": 1.05, "HSE06, relaxed": 0.87}, "barrier_eV": {"r²SCAN": 1.33, "HSE06": 1.38, "DD-PBE0": 1.42, "HISS": 1.59, "HSE06, relaxed": 1.38}, "barrier's_range_across_methods": {"eV": 0.26, "percent_of_their_mean": 18}, "zero-point_change_eV": -0.04, "rates": {"100 °C": {"prefactor_THz": 8.8, "log10_of_the_rate_per_second": {"r²SCAN": -5.0, "HSE06": -5.7, "DD-PBE0": -6.3, "HISS": -8.5, "HSE06, relaxed": -5.7}, "range_in_decades": 3.5}, "250 °C": {"prefactor_THz": 7.3, "log10_of_the_rate_per_second": {"r²SCAN": 0.1, "HSE06": -0.4, "DD-PBE0": -0.9, "HISS": -2.4, "HSE06, relaxed": -0.4}, "range_in_decades": 2.5}, "400 °C": {"prefactor_THz": 6.8, "log10_of_the_rate_per_second": {"r²SCAN": 2.9, "HSE06": 2.5, "DD-PBE0": 2.2, "HISS": 0.9, "HSE06, relaxed": 2.5}, "range_in_decades": 1.9}}}]}, {"charge": "0", "start": {"vacant_O_site_in_the_perfect_film": {"its_metals_(and_how_many_O_each_has)": "Ga at 1.82 Å (4 O), Ga at 1.90 Å (5 O), Ga at 1.92 Å (5 O)", "Bader_charge_e": -1.33, "electron's_potential_energy_over_the_mean_at_O_eV": 0.07}, "trapped_electrons": {"of_the_highest_filled_level": "Ga with 3 O has 26% (and gains 0.69 e), Ga with 4 O has 17% (and gains 0.49 e)", "closest_of_those_metals": "Ga–Ga at 2.55 Å, against 3.14 in the perfect film"}}, "search": "14 relaxations at neighbouring places, 17 NEBs and 17 saddles", "ionising": "It can give electrons to the conduction band. In r²SCAN the lowest such way found has its top 0.48 eV over the start. That is only an upper bound, and has no rate, since the band lies well over its true edge at this k-point.", "hops": "None with a converged saddle and its electrons trapped all the way was found within about 3.5 eV, which doesn't show that there is none."}], "note_on_the_runs": "A run of rough relaxations has up to four, with the time of all and the steps of the longest.", "run_times": ["rough r²SCAN relaxations of a search, in our DFT code, 12 runs (179 atoms): 169 to 998 s each on 4 vCPUs (AMD EPYC, Intel Xeon).", "rough r²SCAN bands, with their saddles and descents, in our DFT code, 31 runs (179 atoms): 100 to 4,067 s each on 8 vCPUs (AMD EPYC, Intel Xeon).", "rough r²SCAN bands, with their saddles and descents, in our DFT code, 26 runs (179 atoms): 228 to 2,065 s each on 4 vCPUs (AMD EPYC, Intel Xeon).", "r²SCAN saddle search and single point, in our DFT code, 5 runs (179 atoms): 233 to 578 s each on 8 vCPUs (AMD EPYC, Intel Xeon).", "a rough r²SCAN saddle and its descents, in our DFT code, 3 runs (179 atoms): 435 to 903 s each on 4 vCPUs (AMD EPYC 9755, Intel Xeon).", "single points in HSE06, DD-PBE0, HISS, with the search for lower states, in our DFT code, 8 runs (179 atoms): 40 to 79 s each on one H100.", "HSE06 saddle search and single point, in our DFT code, 4 runs (179 atoms): 28 to 40 s each on one H100.", "r²SCAN relaxation and single point, in our DFT code, 4 runs (179 atoms): 142 to 614 s each on 8 vCPUs (AMD EPYC, Intel Xeon).", "HSE06 relaxation and single point, in our DFT code, 4 runs (179 atoms): 22 to 28 s each on one H100.", "the whole cell's rough r²SCAN force constants, by finite differences, in our DFT code, 9 runs (179 atoms): 183 to 257 s each on one H100.", "single points in r²SCAN, HSE06, DD-PBE0, HISS, with the search for lower states, in our DFT code, 6 runs (179 atoms): 41 to 58 s each on one H100."]}